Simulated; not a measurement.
{"material": "P-3m1 Nd₂O₂Se(01-11) on Pnma SrZrO₃(001)", "family": "junctions of semiconductors and insulators", "design": {"substrate": "SrZrO3", "film": "Nd2O2Se", "fit": 1}, "method": "One abrupt interface between two stoichiometric slabs in vacuum, at 0 K, with the film strained to the substrate. Indices are on the axes of each space group's standard setting. Each crystal was relaxed beforehand in r²SCAN+rVV10 in VASP. The learned potential PET-MAD ranked its faces and endings, and with D3 chose the arrangement, and but for magnetic metals and some other magnets set the film's thinning and inner displacements and each slab's far face, which DFT holds as they are. r²SCAN+rVV10 in our DFT code (PAW, 480 eV, dipole correction) relaxed up to 6 Å on each side of the interface, and the same atoms of each slab alone, for up to three pairs of endings. The values are those of the pair with the highest work of separation less the cost of its two cuts, which is the potential's less what the bare slabs gain in DFT. Band edges are those of the unstrained bulk crystals in HSE06, plus any spin–orbit shift from r²SCAN in VASP, lined up by the atoms' potentials in each slab's middle, and followed to the interface along any field there.", "check_against_measurements": {"summary": "The valence offsets were compared with published measurements on 103 pairs, whatever face was measured, and the conduction offsets on 40, many of them derived from measured gaps. They were 0.91 and 0.93 eV off (root mean square). Half of the valence offsets were within 0.38 eV, but 19 missed by over 1 eV, and the worst by 3.9 eV. Sorted afterwards, those with a face that is said to be made neutral by a partly filled plane, or with a warning of a field, did no better than predicting no change, and those with a gap of over 6 eV were about 1.2 eV off. The work and the dipole are unchecked. About a fifth of the library was added after this comparison: most of its magnets, ordered alloys and semimetals, every crystal of over 24 atoms, and those with Pr, Nd or a noble gas.", "properties": {"valence offset": {"bar": "missed, with a mean error in a change of 0.92 eV, against a bar of 0.35 and 1.76 for predicting no change", "least_change_taken_as_resolved": "0.95 eV"}, "conduction offset": {"bar": "missed, with a mean error in a change of 0.70 eV, against a bar of 0.35 and 1.42 for predicting no change", "least_change_taken_as_resolved": "0.95 eV"}}}, "warnings": ["The 4f electrons of Nd are held in the core, as for a trivalent atom, by pslibrary's PAW files with an added f projector that was set by agreement with VASP.", "In real Nd₂O₂Se, 4f levels can lie inside this gap, which may then be narrower, and neither code has them.", "Nothing tests how far the two crystals would react in time, or whether this interface could be grown. Other faces, endings or oxygen contents can give very different values."], "caution": "Some of these results are doubtful; see the notes after them.", "substrate": {"formula": "SrZrO3", "space_group": "Pnma", "lattice_lengths_A": [5.826, 8.203, 5.782], "face": "(001)", "cells_in_the_ending": 1, "outer_planes_before_relaxing": "O, O at 0.4 Å, O at 1.2 Å, Sr₂Zr₂ at 1.7 Å (the cut goes through a plane of O₂, and leaves it partly filled, with O)", "on_the_relaxed_bare_face": "each element's outermost atom lies at a depth of 0.0 Å for O, 0.9 Å for Sr and 1.0 Å for Zr", "hse06_gap_eV": 5.3, "r2scan_rvv10_gap_without_spin_orbit_coupling_eV": 4.28, "spin_orbit_coupling_included": true, "bare_ionisation_energy_eV": 7.32, "bare_electron_affinity_eV": 2.01}, "film": {"formula": "Nd2O2Se", "space_group": "P-3m1", "lattice_lengths_A": [3.991, 3.991, 7.023], "face": "(01-11)", "cells_in_the_ending": 1, "outer_planes_before_relaxing": "O, Nd₂Se at 0.9 Å, O at 1.8 Å", "on_the_relaxed_bare_face": "each element's outermost atom lies at a depth of 0.0 Å for O, 0.5 Å for Se and 0.6 Å for Nd", "note": "The lattice lengths are the unstrained crystal's, and the bare levels the strained film's.", "hse06_gap_eV": 2.98, "r2scan_rvv10_gap_without_spin_orbit_coupling_eV": 2.46, "spin_orbit_coupling_included": true, "bare_ionisation_energy_eV": 5.26, "bare_electron_affinity_eV": 2.28}, "fit": "3 cells of Nd₂O₂Se(01-11) on 2 of SrZrO₃(001), with [1-101] along [110], in 95.6 Å² and 230 atoms; the film is strained by +4.8% and −2.7% in the plane and −0.2% along its normal", "values": {"valence_offset_eV": 1.72, "conduction_offset_eV": -0.6, "work_of_separation_J_per_m2": 1.23, "shortest_distance_across_A": 2.04, "interface_dipole_eV": -0.33, "alignment": "straddling (type I), with the lower conduction edge in Nd₂O₂Se and the higher valence edge in Nd₂O₂Se"}, "standard_errors": {}, "definitions": {"valence_offset_eV": "The film's valence edge less the substrate's.", "conduction_offset_eV": "The film's conduction edge less the substrate's.", "work_of_separation_J_per_m2": "The energy to part the interface into two relaxed slabs, with the film still strained.", "shortest_distance_across_A": "The shortest distance between an atom of the substrate and one of the film.", "interface_dipole_eV": "How far joining raises the film's levels against the substrate's, from where a common vacuum level puts them."}, "search": ["the learned potential PET-MAD, with D3's dispersion, relaxed 30 placings of 2 pairs of endings, and has a work of separation of 1.21 J/m² for this one", "SrZrO₃ ends, before relaxing and in one cell of its face, in O, O at 0.4 Å, O at 1.2 Å, Sr₂Zr₂ at 1.7 Å (the cut goes through a plane of O₂, and leaves it partly filled, with O)", "Nd₂O₂Se ends, before relaxing and in one cell of its face, in O, Nd₂Se at 0.9 Å, O at 1.8 Å", "the potential has no spin, and was given La in place of Nd"], "other_endings": ["in the same DFT with SrZrO₃ ending in O₂, O at 0.8 Å, Sr₂Zr₂ at 1.2 Å, O at 1.6 Å, which ranks 0.15 J/m² behind: valence offset +2.37 eV, conduction offset +0.05 eV, dipole +0.61 eV and work of separation 0.94 J/m², with a bare ionisation energy of 7.03 eV for SrZrO₃ and Nd–O nearest across (its joined cell's furthest atom, of O, moved 0.72 Å)"], "bonding": "shortest distance across 2.04 Å (O–Zr, the film's atom first); contacts within 1.17 times their covalent radii and 0.7 Å of both atoms' shortest: O–Zr 2.1 per nm² at 2.04–2.14 Å, Nd–O 5.2 per nm² at 2.25–2.62 Å, O–Sr 3.1 per nm² at 2.52–2.64 Å, Se–Sr 2.1 per nm² at 3.22–3.58 Å", "structure": {"cell_A": [[5.826, 8.203, 0.0], [-5.826, 8.203, 0.0], [0.0, 0.0, 51.84]], "symbols": "O O O Sr Zr Zr Sr O O O O O O Sr Zr Zr Sr O O O O O O Sr Zr Zr Sr O O O O O O Sr Zr Zr Sr O O O O O O Sr Zr Zr Sr O O O O O O Sr Zr Zr Sr O O O O O O Sr Zr Zr Sr O O O O O O Sr Zr Zr Sr O O O O O O Sr Zr Zr Sr O O O O O O Sr Zr Zr Sr O O O O O O Sr Zr Zr Sr O O O O O O Sr Zr Zr Sr O O O O O O Sr Zr Zr Sr O O O O O O Sr Zr Zr Sr O O O O Nd Se Nd O O Nd Se Nd O O Nd Se Nd O O Nd Se Nd O O Nd Se Nd O O Nd Se Nd O O Nd Se Nd O O Nd Se Nd O O Nd Se Nd O O Nd Se Nd O O Nd Se Nd O O Nd Se Nd O O Nd Se Nd O O Nd Se Nd O O Nd Se Nd O O Nd Se Nd O O Nd Se Nd O O Nd Se Nd O", "substrate_atoms": 140, "positions_from_the_learned_potential_A": [[-1.97, 8.26, 6.81], [1.86, 4.0, 6.93], [0.12, 6.17, 7.48], [-2.87, 10.29, 7.86], [5.5, 8.14, 7.83], [0.2, 4.14, 7.92], [2.79, 6.2, 7.76], [-0.14, 10.25, 8.04], [-1.74, 12.57, 9.01], [4.4, 7.76, 9.4], [1.12, 4.29, 9.67], [1.45, 8.01, 9.27], [-2.97, 10.25, 10.36], [-0.08, 14.39, 10.76], [-2.94, 8.2, 10.76], [-2.87, 12.31, 10.75], [0.15, 2.05, 10.75], [2.91, 6.14, 11.18], [-1.24, 11.99, 11.99], [-1.24, 8.52, 11.99], [1.67, 3.79, 12.43], [-4.15, 8.52, 12.43], [0.11, 6.15, 13.23], [-2.74, 10.25, 13.62], [0.0, 0.0, 13.65], [0.0, 4.1, 13.65], [2.74, 6.15, 13.69], [-0.11, 10.25, 14.07], [-1.67, 12.62, 14.88], [4.15, 7.89, 14.88], [1.24, 4.41, 15.32], [1.24, 7.89, 15.32], [-3.02, 10.25, 16.12], [-0.18, 14.36, 16.51], [-2.91, 8.2, 16.55], [2.91, 4.1, 16.55], [0.18, 2.05, 16.58], [3.02, 6.15, 16.97], [-1.24, 11.99, 17.77], [-1.24, 8.52, 17.77], [1.67, 3.79, 18.21], [-4.15, 8.52, 18.21], [0.11, 6.15, 19.02], [-2.74, 10.25, 19.4], [0.0, 0.0, 19.44], [0.0, 4.1, 19.44], [2.74, 6.15, 19.47], [-0.11, 10.25, 19.86], [-1.67, 12.62, 20.66], [4.15, 7.89, 20.66], [1.27, 4.4, 21.1], [1.25, 7.85, 21.08], [-2.85, 10.27, 22.0], [-0.07, 14.4, 22.43], [-2.93, 8.19, 22.32], [-2.85, 12.37, 22.37], [0.18, 2.0, 22.35], [3.02, 6.2, 22.8], [-1.06, 12.2, 23.4], [-1.38, 8.08, 23.67], [1.68, 3.95, 24.03], [-4.33, 8.57, 23.74], [0.08, 6.13, 25.08], [-2.99, 10.4, 25.31], [-5.6, 8.22, 25.36], [-0.13, 4.06, 25.06], [2.94, 6.36, 25.44], [-0.52, 10.16, 25.2], [-1.76, 12.59, 26.14], [1.43, 8.51, 26.62], [3.85, 8.26, 6.81], [1.86, 12.2, 6.93], [0.12, 14.37, 7.48], [2.95, 10.29, 7.86], [-0.33, 8.14, 7.83], [0.2, 12.35, 7.92], [-3.03, 6.2, 7.76], [-0.14, 2.05, 8.04], [-1.74, 4.37, 9.01], [-1.43, 7.76, 9.4], [1.12, 12.5, 9.67], [-4.38, 8.01, 9.27], [2.85, 10.25, 10.36], [-0.08, 6.19, 10.76], [2.89, 8.2, 10.76], [-2.87, 4.1, 10.75], [0.15, 10.25, 10.75], [-2.92, 6.14, 11.18], [-1.24, 3.79, 11.99], [4.59, 8.52, 11.99], [1.67, 11.99, 12.43], [1.67, 8.52, 12.43], [0.11, 14.36, 13.23], [3.09, 10.25, 13.62], [0.0, 8.2, 13.65], [0.0, 12.3, 13.65], [-3.09, 6.15, 13.69], [-0.11, 2.05, 14.07], [-1.67, 4.41, 14.88], [-1.67, 7.89, 14.88], [1.24, 12.62, 15.32], [-4.59, 7.89, 15.32], [2.81, 10.25, 16.12], [-0.18, 6.15, 16.51], [2.91, 8.2, 16.55], [-2.91, 4.1, 16.55], [0.18, 10.25, 16.58], [-2.81, 6.15, 16.97], [-1.24, 3.79, 17.77], [4.59, 8.52, 17.77], [1.67, 11.99, 18.21], [1.67, 8.52, 18.21], [0.11, 14.36, 19.02], [3.09, 10.25, 19.4], [0.0, 8.2, 19.44], [0.0, 12.3, 19.44], [-3.09, 6.15, 19.47], [-0.11, 2.05, 19.86], [-1.67, 4.41, 20.66], [-1.67, 7.89, 20.66], [1.2, 12.57, 21.12], [-4.56, 7.89, 21.03], [2.82, 10.24, 21.88], [-0.17, 6.14, 22.27], [2.96, 8.2, 22.31], [2.83, 12.28, 22.32], [0.06, 10.24, 22.38], [-2.98, 6.1, 22.71], [-1.2, 3.85, 23.47], [4.52, 8.5, 23.68], [1.79, 11.91, 24.1], [1.55, 8.56, 23.84], [0.37, 14.34, 24.97], [3.08, 10.07, 25.33], [0.12, 8.26, 25.14], [-0.01, 12.23, 25.23], [-2.9, 6.24, 25.22], [0.24, 2.14, 25.56], [-1.61, 3.9, 26.57], [-3.82, 8.25, 26.41], [0.54, 1.54, 45.03], [-3.34, 8.62, 44.45], [2.49, 6.1, 44.45], [0.55, 3.67, 44.07], [-3.34, 10.81, 43.25], [-3.34, 8.11, 42.09], [0.55, 15.17, 41.32], [0.55, 4.54, 41.15], [-3.34, 10.28, 40.94], [0.55, 0.94, 40.16], [0.55, 14.68, 38.9], [0.55, 5.37, 38.13], [-3.34, 11.12, 37.99], [-5.28, 8.66, 37.84], [-3.34, 7.55, 37.07], [0.55, 4.88, 35.81], [2.49, 3.77, 35.04], [0.55, 1.31, 34.89], [-3.34, 7.06, 34.75], [2.49, 5.95, 33.98], [-3.38, 11.48, 32.66], [0.51, 2.14, 31.87], [-3.34, 7.96, 31.7], [2.47, 5.44, 31.6], [0.49, 4.3, 30.73], [0.29, 1.69, 29.43], [-3.39, 8.78, 28.65], [-1.36, 6.52, 28.37], [0.49, 3.81, 28.45], [-3.43, 10.99, 27.84], [-1.4, 9.74, 45.03], [0.54, 8.62, 44.45], [0.55, 14.3, 44.45], [-1.4, 11.87, 44.07], [0.55, 10.81, 43.25], [0.55, 8.11, 42.09], [-1.4, 6.96, 41.32], [-1.4, 12.74, 41.15], [0.55, 10.28, 40.94], [-1.39, 9.15, 40.16], [-1.39, 6.48, 38.9], [-1.39, 13.57, 38.13], [0.55, 11.12, 37.99], [-1.39, 8.66, 37.84], [0.55, 7.55, 37.07], [-1.39, 13.08, 35.81], [0.55, 11.97, 35.04], [-1.39, 9.52, 34.89], [0.55, 7.06, 34.75], [0.55, 14.15, 33.98], [0.58, 11.5, 32.66], [-1.38, 10.38, 31.85], [0.58, 7.94, 31.71], [0.54, 13.7, 31.6], [-1.4, 12.57, 30.86], [-1.24, 9.96, 29.43], [0.64, 8.76, 28.74], [2.38, 6.14, 28.62], [-1.38, 12.13, 28.39], [0.8, 11.67, 27.13], [2.49, 9.74, 45.03], [4.43, 8.62, 44.45], [-1.39, 6.1, 44.45], [2.49, 11.87, 44.07], [-1.39, 2.6, 43.25], [4.43, 8.11, 42.09], [2.49, 6.96, 41.32], [2.49, 12.74, 41.15], [-1.39, 2.08, 40.94], [2.49, 9.15, 40.16], [2.49, 6.48, 38.9], [-3.34, 5.37, 38.13], [-1.39, 2.91, 37.99], [2.49, 8.66, 37.84], [4.43, 7.55, 37.07], [-3.34, 4.88, 35.81], [-1.39, 3.77, 35.04], [2.49, 9.52, 34.89], [4.43, 7.06, 34.75], [-1.39, 5.95, 33.98], [-1.39, 3.32, 32.67], [2.51, 10.41, 31.85], [4.39, 7.9, 31.77], [-1.38, 5.53, 31.58], [2.54, 12.61, 30.79], [2.6, 10.04, 29.36], [4.35, 8.44, 28.77], [0.58, 14.51, 28.67], [2.56, 12.28, 28.4], [4.37, 8.23, 26.51]], "relaxed_positions_A": [[-1.97, 8.26, 6.81], [1.86, 4.0, 6.93], [0.12, 6.17, 7.48], [-2.87, 10.29, 7.86], [5.5, 8.14, 7.83], [0.2, 4.14, 7.92], [2.79, 6.2, 7.76], [-0.14, 10.25, 8.04], [-1.74, 12.57, 9.01], [4.4, 7.76, 9.4], [1.12, 4.29, 9.67], [1.45, 8.01, 9.27], [-2.97, 10.25, 10.36], [-0.08, 14.39, 10.76], [-2.94, 8.2, 10.76], [-2.87, 12.31, 10.75], [0.15, 2.05, 10.75], [2.91, 6.14, 11.18], [-1.24, 11.99, 11.99], [-1.24, 8.52, 11.99], [1.67, 3.79, 12.43], [-4.15, 8.52, 12.43], [0.11, 6.15, 13.23], [-2.74, 10.25, 13.62], [0.0, 0.0, 13.65], [0.0, 4.1, 13.65], [2.74, 6.15, 13.69], [-0.11, 10.25, 14.07], [-1.67, 12.62, 14.88], [4.15, 7.89, 14.88], [1.24, 4.41, 15.32], [1.24, 7.89, 15.32], [-3.02, 10.25, 16.12], [-0.18, 14.36, 16.51], [-2.91, 8.2, 16.55], [2.91, 4.1, 16.55], [0.18, 2.05, 16.58], [3.02, 6.15, 16.97], [-1.24, 11.99, 17.77], [-1.24, 8.52, 17.77], [1.67, 3.79, 18.21], [-4.15, 8.52, 18.21], [0.11, 6.15, 19.02], [-2.74, 10.25, 19.4], [0.0, 0.0, 19.44], [0.0, 4.1, 19.44], [2.74, 6.15, 19.47], [-0.11, 10.25, 19.86], [-1.67, 12.62, 20.66], [4.15, 7.89, 20.66], [1.27, 4.4, 21.11], [1.25, 7.86, 21.08], [-2.86, 10.28, 22.02], [-0.06, 14.4, 22.43], [-2.93, 8.2, 22.31], [-2.85, 12.38, 22.36], [0.17, 2.0, 22.36], [3.04, 6.2, 22.79], [-1.07, 12.2, 23.42], [-1.36, 8.11, 23.64], [1.66, 4.0, 24.04], [-4.32, 8.54, 23.74], [-0.02, 6.13, 25.12], [-2.98, 10.41, 25.3], [-5.59, 8.23, 25.37], [-0.11, 4.07, 25.09], [2.99, 6.4, 25.42], [-0.52, 10.16, 25.21], [-1.77, 12.59, 26.14], [1.42, 8.5, 26.63], [3.85, 8.26, 6.81], [1.86, 12.2, 6.93], [0.12, 14.37, 7.48], [2.95, 10.29, 7.86], [-0.33, 8.14, 7.83], [0.2, 12.35, 7.92], [-3.03, 6.2, 7.76], [-0.14, 2.05, 8.04], [-1.74, 4.37, 9.01], [-1.43, 7.76, 9.4], [1.12, 12.5, 9.67], [-4.38, 8.01, 9.27], [2.85, 10.25, 10.36], [-0.08, 6.19, 10.76], [2.89, 8.2, 10.76], [-2.87, 4.1, 10.75], [0.15, 10.25, 10.75], [-2.92, 6.14, 11.18], [-1.24, 3.79, 11.99], [4.59, 8.52, 11.99], [1.67, 11.99, 12.43], [1.67, 8.52, 12.43], [0.11, 14.36, 13.23], [3.09, 10.25, 13.62], [0.0, 8.2, 13.65], [0.0, 12.3, 13.65], [-3.09, 6.15, 13.69], [-0.11, 2.05, 14.07], [-1.67, 4.41, 14.88], [-1.67, 7.89, 14.88], [1.24, 12.62, 15.32], [-4.59, 7.89, 15.32], [2.81, 10.25, 16.12], [-0.18, 6.15, 16.51], [2.91, 8.2, 16.55], [-2.91, 4.1, 16.55], [0.18, 10.25, 16.58], [-2.81, 6.15, 16.97], [-1.24, 3.79, 17.77], [4.59, 8.52, 17.77], [1.67, 11.99, 18.21], [1.67, 8.52, 18.21], [0.11, 14.36, 19.02], [3.09, 10.25, 19.4], [0.0, 8.2, 19.44], [0.0, 12.3, 19.44], [-3.09, 6.15, 19.47], [-0.11, 2.05, 19.86], [-1.67, 4.41, 20.66], [-1.67, 7.89, 20.66], [1.2, 12.56, 21.13], [-4.56, 7.9, 21.03], [2.83, 10.25, 21.89], [-0.17, 6.14, 22.27], [2.97, 8.2, 22.31], [2.83, 12.28, 22.33], [0.05, 10.24, 22.38], [-2.96, 6.1, 22.7], [-1.22, 3.84, 23.52], [4.52, 8.49, 23.7], [1.81, 11.94, 24.14], [1.56, 8.55, 23.86], [0.34, 14.35, 24.98], [3.09, 10.06, 25.34], [0.12, 8.26, 25.14], [-0.02, 12.23, 25.25], [-2.92, 6.25, 25.19], [0.27, 2.14, 25.53], [-1.51, 3.81, 26.75], [-3.79, 8.26, 26.41], [0.53, 1.53, 44.85], [-3.35, 8.62, 44.26], [2.48, 6.1, 44.26], [0.53, 3.67, 43.88], [-3.35, 10.81, 43.07], [-3.35, 8.11, 41.91], [0.53, 15.17, 41.13], [0.54, 4.53, 40.96], [-3.35, 10.28, 40.76], [0.54, 0.94, 39.97], [0.54, 14.68, 38.71], [0.54, 5.36, 37.94], [-3.35, 11.11, 37.8], [-5.29, 8.66, 37.65], [-3.35, 7.55, 36.88], [0.54, 4.88, 35.62], [2.48, 3.77, 34.85], [0.54, 1.31, 34.71], [-3.35, 7.06, 34.56], [2.48, 5.95, 33.79], [-3.38, 11.45, 32.53], [0.5, 2.14, 31.77], [-3.35, 7.96, 31.6], [2.47, 5.4, 31.48], [0.48, 4.3, 30.69], [0.28, 1.67, 29.39], [-3.4, 8.79, 28.62], [-1.39, 6.49, 28.42], [0.49, 3.78, 28.43], [-3.42, 10.98, 27.84], [-1.41, 9.74, 44.85], [0.53, 8.62, 44.26], [0.54, 14.3, 44.26], [-1.41, 11.87, 43.88], [0.54, 10.81, 43.07], [0.54, 8.11, 41.91], [-1.41, 6.96, 41.13], [-1.41, 12.74, 40.96], [0.54, 10.28, 40.76], [-1.41, 9.14, 39.97], [-1.4, 6.48, 38.71], [-1.4, 13.57, 37.94], [0.54, 11.11, 37.8], [-1.41, 8.66, 37.65], [0.54, 7.55, 36.88], [-1.4, 13.08, 35.62], [0.54, 11.97, 34.85], [-1.4, 9.51, 34.71], [0.54, 7.06, 34.56], [0.54, 14.15, 33.79], [0.57, 11.47, 32.53], [-1.39, 10.38, 31.73], [0.57, 7.92, 31.63], [0.53, 13.67, 31.47], [-1.41, 12.56, 30.78], [-1.22, 9.93, 29.36], [0.64, 8.7, 28.73], [2.38, 6.13, 28.57], [-1.4, 12.1, 28.36], [0.76, 11.67, 27.17], [2.47, 9.74, 44.85], [4.42, 8.62, 44.26], [-1.41, 6.1, 44.26], [2.48, 11.87, 43.88], [-1.41, 2.6, 43.07], [4.42, 8.11, 41.91], [2.48, 6.96, 41.13], [2.48, 12.74, 40.96], [-1.41, 2.08, 40.76], [2.48, 9.14, 39.97], [2.48, 6.48, 38.71], [-3.35, 5.36, 37.94], [-1.4, 2.91, 37.8], [2.48, 8.66, 37.65], [4.42, 7.55, 36.88], [-3.35, 4.88, 35.62], [-1.4, 3.77, 34.85], [2.48, 9.51, 34.71], [4.42, 7.06, 34.56], [-1.41, 5.95, 33.79], [-1.41, 3.29, 32.54], [2.51, 10.41, 31.74], [4.38, 7.88, 31.68], [-1.4, 5.51, 31.46], [2.52, 12.59, 30.72], [2.59, 9.99, 29.33], [4.36, 8.43, 28.77], [0.57, 14.5, 28.62], [2.55, 12.26, 28.38], [4.39, 8.26, 26.52]], "largest_force_eV_per_A": 0.035}, "notes_on_the_results": {"warnings": ["SrZrO₃'s bare levels, and so the dipole, are those of its partly filled plane, and may be far from a real surface's. So may the line-up, where the crystals hardly bond.", "The joined cell has rearranged, moving an atom of O in Nd₂O₂Se by 2.9 Å, and another search could end elsewhere.", "The crystals have begun to react or mix, and the values include that. These atoms have lost at least half of their shortest bonds to their own crystal, and are bonded to the other: 1 O of Nd₂O₂Se (from Nd to Zr)."]}, "run_times": ["structure search with the learned potential PET-MAD and D3 (230 atoms): 533 s on 16 vCPUs (AMD EPYC).", "r²SCAN+rVV10 potentials and edges of a bulk crystal in our DFT code, 2 runs (5 to 20 atoms): 5 to 7 s each on 16 vCPUs (AMD EPYC).", "HSE06 band edges of a bulk crystal in our DFT code (20 atoms): 8 s on 60 vCPUs (AMD EPYC).", "HSE06 band edges of a bulk crystal in our DFT code (5 atoms): 28 s on 16 vCPUs (AMD EPYC).", "r²SCAN+rVV10 relaxation of a slab in our DFT code, 5 runs (90 to 230 atoms): 53 to 997 s each on 16 vCPUs (AMD EPYC, Intel Xeon).", "r²SCAN+rVV10 single point of a slab in our DFT code, 5 runs (90 to 230 atoms): 33 to 279 s each on 16 vCPUs (Intel Xeon)."]}